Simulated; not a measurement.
{"series": "Reactions with BCl3 in the gas: exchange of ligands, by its B–Cl, at a precursor's dmap", "what_changes": "the precursor, which may be a fragment of one or the product of its earlier exchanges, and may never have been made", "about": "These values are gathered from the members' own records, and the series may have further members that aren't given here. A pair of members is compared in the methods that have both. The methods disagree on it if two put it in opposite orders, each by more than any stated margin, and it's otherwise too close to tell if one is within that margin. Signs are counted likewise. A percentage is null where the mean size is within the margin. Agreement between methods doesn't show that they're right.", "quantities": [{"quantity": "the reaction's enthalpy at 298 K, in kJ/mol", "methods_and_checks": ["Single points in def2-TZVPD in PySCF, on ωB97X-D3(BJ) structures (or in a few cases ωB97X-V's) that the learned potential OrbMol-v2 proposed, with harmonic thermal terms. Each is one reaction of free molecules in the gas, which was listed by rule, and the pair may react faster in another way. Against measurements on small molecules, ωB97M-V missed three of our five marks. Its reaction enthalpies are off by 7 kJ/mol on average (8%) in 27 cases with no transition metal, which passed, and by 20 (24%) in 14 with one, which missed. Its 16 rates of abstraction are off threefold on average, which passed. Its 12 other rates are off twentyfold, and their changes between like cases by 106%, which missed. The worst are its only two of transition metals: Ti(NMe2)4 with NH3 is ten million times too slow, for no known reason, and Fe(CO)4 with H2, which changes spin, 20,000 times too fast. Its 20 activation energies are off by 7 kJ/mol (42%), which missed. In that order CCSD(T), which lacks that Ti case, is off by 6%, 16%, elevenfold, eightfold and 21%. Four more cases have no calculated rate. Nearly all the rates are of silanes and germanes, and none is of Mo, W, Ru, Rh or Ir, nor of an exchange between centres, a silylation, an addition to an oxo or a transfer of O."], "members": [{"member": "Cu(dmap)2 + BCl3 → Cu(dmap)Cl + BCl2OCH(CH2N(CH3)2)(CH3) (dmap is 1-dimethylamino-2-propoxide, C5H12NO)", "note": "Its own record has doubts.", "ωB97M-V": -132.8, "PW6B95-D3(BJ)": -132.0, "PBE0-D3(BJ)": -132.8, "r²SCAN-D4": -120.1}, {"member": "Ni(dmap)2 + BCl3 → Ni(dmap)Cl + BCl2OCH(CH2N(CH3)2)(CH3) (dmap is 1-dimethylamino-2-propoxide, C5H12NO) (Ni(dmap)Cl as a triplet)", "note": "Its own record has doubts.", "ωB97M-V": -125.5, "PW6B95-D3(BJ)": -124.3, "PBE0-D3(BJ)": -132.8, "r²SCAN-D4": -104.9}], "agreement": {"margin": 4.0, "all methods": {"on_each_member's_sign": {"agree": 2, "disagree": 0}, "on_each_pair's_order": {"agree": 0, "disagree": 0, "too_close_to_tell": 1}}, "PW6B95-D3(BJ) against ωB97M-V": {"on_each_member's_sign": {"agree": 2, "disagree": 0}, "on_each_pair's_order": {"agree": 1, "disagree": 0}, "mean_difference": 1.0, "mean_absolute_difference_as_percent_of_the_mean_size": 0.8, "mean_absolute_difference_in_changes_between_members_as_percent_of_their_mean_size": 5.5}, "PBE0-D3(BJ) against ωB97M-V": {"on_each_member's_sign": {"agree": 2, "disagree": 0}, "on_each_pair's_order": {"agree": 0, "disagree": 0, "too_close_to_tell": 1}, "mean_difference": -3.65, "mean_absolute_difference_as_percent_of_the_mean_size": 2.8, "mean_absolute_difference_in_changes_between_members_as_percent_of_their_mean_size": 100.0}, "r²SCAN-D4 against ωB97M-V": {"on_each_member's_sign": {"agree": 2, "disagree": 0}, "on_each_pair's_order": {"agree": 1, "disagree": 0}, "mean_difference": 16.7, "mean_absolute_difference_as_percent_of_the_mean_size": 12.9, "mean_absolute_difference_in_changes_between_members_as_percent_of_their_mean_size": 108.2}}}, {"quantity": "the enthalpy of the fastest path's highest saddle over the free reactants at 298 K, in kJ/mol", "methods_and_checks": ["Single points in def2-TZVPD in PySCF, on ωB97X-D3(BJ) structures (or in a few cases ωB97X-V's) that the learned potential OrbMol-v2 proposed, with harmonic thermal terms. Each is one reaction of free molecules in the gas, which was listed by rule, and the pair may react faster in another way. Against measurements on small molecules, ωB97M-V missed three of our five marks. Its reaction enthalpies are off by 7 kJ/mol on average (8%) in 27 cases with no transition metal, which passed, and by 20 (24%) in 14 with one, which missed. Its 16 rates of abstraction are off threefold on average, which passed. Its 12 other rates are off twentyfold, and their changes between like cases by 106%, which missed. The worst are its only two of transition metals: Ti(NMe2)4 with NH3 is ten million times too slow, for no known reason, and Fe(CO)4 with H2, which changes spin, 20,000 times too fast. Its 20 activation energies are off by 7 kJ/mol (42%), which missed. In that order CCSD(T), which lacks that Ti case, is off by 6%, 16%, elevenfold, eightfold and 21%. Four more cases have no calculated rate. Nearly all the rates are of silanes and germanes, and none is of Mo, W, Ru, Rh or Ir, nor of an exchange between centres, a silylation, an addition to an oxo or a transfer of O."], "members": [{"member": "Cu(dmap)2 + BCl3 → Cu(dmap)Cl + BCl2OCH(CH2N(CH3)2)(CH3) (dmap is 1-dimethylamino-2-propoxide, C5H12NO)", "note": "Its own record has doubts.", "ωB97M-V": -150.6, "PW6B95-D3(BJ)": -142.6, "PBE0-D3(BJ)": -144.7, "r²SCAN-D4": -138.2}, {"member": "Ni(dmap)2 + BCl3 → Ni(dmap)Cl + BCl2OCH(CH2N(CH3)2)(CH3) (dmap is 1-dimethylamino-2-propoxide, C5H12NO) (Ni(dmap)Cl as a triplet)", "note": "Its own record has doubts.", "ωB97M-V": -160.7, "PW6B95-D3(BJ)": -149.5, "PBE0-D3(BJ)": -153.8, "r²SCAN-D4": -131.6}], "agreement": {"margin": 4.0, "all methods": {"on_each_member's_sign": {"agree": 2, "disagree": 0}, "on_each_pair's_order": {"agree": 0, "disagree": 1}}, "PW6B95-D3(BJ) against ωB97M-V": {"on_each_member's_sign": {"agree": 2, "disagree": 0}, "on_each_pair's_order": {"agree": 1, "disagree": 0}, "mean_difference": 9.6, "mean_absolute_difference_as_percent_of_the_mean_size": 6.2, "mean_absolute_difference_in_changes_between_members_as_percent_of_their_mean_size": 31.7}, "PBE0-D3(BJ) against ωB97M-V": {"on_each_member's_sign": {"agree": 2, "disagree": 0}, "on_each_pair's_order": {"agree": 1, "disagree": 0}, "mean_difference": 6.4, "mean_absolute_difference_as_percent_of_the_mean_size": 4.1, "mean_absolute_difference_in_changes_between_members_as_percent_of_their_mean_size": 9.9}, "r²SCAN-D4 against ωB97M-V": {"on_each_member's_sign": {"agree": 2, "disagree": 0}, "on_each_pair's_order": {"agree": 0, "disagree": 1}, "mean_difference": 20.8, "mean_absolute_difference_as_percent_of_the_mean_size": 13.3, "mean_absolute_difference_in_changes_between_members_as_percent_of_their_mean_size": 165.3}}}]}